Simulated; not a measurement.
{"formula": "Cs4Ge2S7", "space_group": "C2/c", "property": "orbital make-up of the electronic states", "method": {"name": "r²SCAN+rVV10, with Löwdin's projections of the states", "program": "our DFT code", "known_error": "In our tests on 61 crystals, our DFT code and VASP agreed within 0.05 eV on a centre and 1 point on a share nine times in ten, but another choice of orbitals often changes a share by 10 to 60% of itself, and typically moves a centre by 0.1 eV, or by 0.3 for an early metal's d and 0.7 for a metal's p."}, "notes": ["Our DFT code projects the states on free atoms' orbitals, made orthogonal by Löwdin's method, and our own script averages over energy, so counts and shares are approximate.", "A shell's centre is the mean energy of the middle 80% of its filled states, over all its element's atoms, and its marks are the means around their 10% and 90% points. Its count includes its share of the bonds, so a formally empty shell has one too.", "Energies are from the valence-band top, and states are counted down to −17 eV. A shell may have gaps between its marks, so its centre is a mean and needn't be a level. Weight in a distant band can pull a mark far out, and the centre too.", "The shares of the highest filled and the lowest empty state are means over any states that are degenerate with them. Those within 0.3 eV can differ, since a flatter band nearby can outweigh that state.", "The rest of the states lies in shells that aren't named, such as most elements' outer s, or in no orbital, as between the atoms. At the lowest empty state it is so large that the named shells are a poor description. Most metals' empty p shells aren't projected on, so their neighbours' counts and shares take in part of that weight.", "The empty d shell of Cs isn't projected on, so the other atoms' shares take in part of that weight.", "These states are calculated without spin–orbit coupling, which would split Cs 5p.", "The remaining notes are on the crystal's structure and ground state.", "The gap in r²SCAN+rVV10 is typically 20 to 30% too narrow, by our tests."], "structure": {"cell": {"a": 14.434, "b": 7.177, "c": 16.794, "beta": 103.44}, "sites": [["Cs", "8f", 0.0973, 0.2344, 0.4286], ["Cs", "8f", 0.2391, 0.2749, 0.1452], ["Ge", "8f", 0.0426, 0.2556, 0.6554], ["S", "4e", 0, 0.9405, 0.25], ["S", "8f", 0.0629, 0.4727, 0.2311], ["S", "8f", 0.0735, 0.2691, 0.9516], ["S", "8f", 0.1854, 0.2079, 0.6407]], "relaxed_in": "r²SCAN+rVV10", "starting_structure": "a guess, made by putting other elements into another crystal's structure, and relaxing or resizing it with learned potentials"}, "values": {"filled_shells": {"Cs 5p": {"electrons_per_atom": 6.0, "centre_eV": -7.33, "lower_mark_eV": -7.6, "upper_mark_eV": -7.0}, "Ge 4s": {"electrons_per_atom": 1.2, "centre_eV": -9.44, "lower_mark_eV": -13.5, "upper_mark_eV": -5.6}, "Ge 4p": {"electrons_per_atom": 2.2, "centre_eV": null, "lower_mark_eV": null, "upper_mark_eV": -1.9}, "S 3p": {"electrons_per_atom": 4.7, "centre_eV": -1.59, "lower_mark_eV": -5.3, "upper_mark_eV": -0.2}}, "shares_within_0.3_eV_of_the_valence_band_top_percent": {"S 3p": 96, "the rest": 4}, "shares_within_0.3_eV_of_the_conduction_band_bottom_percent": {"S 3p": 56, "Ge 4s": 16, "Ge 4p": 5, "the rest": 22}, "shares_of_the_highest_filled_state_percent": {"S 3p": 97, "the rest": 3}, "shares_of_the_lowest_empty_state_percent": {"S 3p": 34, "Ge 4s": 19, "Ge 4p": 3, "the rest": 43}}, "ground_state": {"method": "r²SCAN+rVV10", "program": "our DFT code", "energy_above_hull_meV_per_atom": 1, "magnetic_order": "none"}, "notes_on_the_results": {"notes": ["Part of Ge 4p lies far down, among the s bands, which pull its lower mark down to −11.9 eV, and can pull its centre too, which comes out at −5.64 eV, so neither is given as a value.", "The highest energy at which Cs 5p holds most of the states is −7.12 eV, and the next band begins 0.40 eV above that."]}, "run_times": {"this_property": ["Our DFT code, r²SCAN+rVV10 single point with density of states (26 atoms, 48 k-points, 324-point k-mesh for the density of states): 3.3 min on 16 vCPUs (Intel Xeon)."]}}